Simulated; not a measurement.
{"property": "local vibrational modes of a defect", "host": "zinc-blende CdTe", "formula": "CdTe", "defect": "P on a site of Te paired with P on a site of Te", "symbol": "P_Te–P_Te", "charge": "+1", "space_group_of_the_host": "F-43m", "series": ["Local modes of P on a site of Te paired with another defect, in zinc-blende CdTe", "Local modes of P_Te–P_Te in zinc-blende CdTe, by charge", "Local modes of P_Te–P_Te(+1) across hosts"], "method": "Every value is calculated by DFT, and not measured, in the plane-wave PAW program VASP 6.6.1, and is in the meta-GGA r²SCAN unless it's under another method's name. The cell has 64 sites, on the lattice of r²SCAN in our DFT code, with a shifted 2×2×2 k-mesh, a cutoff of 500 eV and the PAW files Cd_GW, P_GW and Te_GW. Its charge has a uniform background, and its forces no correction for that. Each run began with a rough one in PBEsol, from neutral atoms, whose mismatch in charge can set off a BRMIX warning there. The form and spin that it starts from were the lowest at this charge in HSE06, in a search of many sites, shapes and spins in our DFT code, on an earlier build, in which this charge is stable for some Fermi levels. That leaves out states whose carrier spreads into the host's bands. Such a search misses a lower form in about 4% of cases. r²SCAN relaxed that start, and moved each light atom (P#2 and P#1) by ±0.02 Å along three axes. The other force constants began as the perfect supercell's in r²SCAN, with guessed springs for new bonds. Those that a local mode needs were then calculated, by further moves along it, until at least 95% of it lay along calculated moves. That analysis is by our own code. To compare methods, r²SCAN, the screened hybrid HSE06 and the GGAs PBEsol and RPBE were each set to relax the defect in a cell of 64 sites with one k-point, and to move it there along the highest of those modes, up to three (only the highest of a degenerate set), allowing for a small change in their shape. All keep that one lattice. Each method's own would change its values. There is no dispersion term, spin–orbit coupling, temperature or zero-point expansion of the lattice.", "lab_check": "For modes of heavier atoms, r²SCAN passed a check against 45 measured lines in semiconductors, with none in an oxide. It found no mode for one. Its harmonic values of the rest were 2.0% off on average and 9% at worst, and its changes between defects in one host were 8% off, with the right sign in 269 of the 270 that were over 3%. HSE06 was about 2% off, and PBEsol and RPBE 3 to 4% too low. Over both H and heavier atoms, 45 isotope shifts were 4.6% off. Most of the measured lines were read in abstracts, reviews and tables, and no mode in a gap of the host's bands was among them.", "known_error": "No larger cell was tried in this host. In silicon, a cell of this size with this k-mesh mostly gave wavenumbers up to 3% lower than one of 216 sites, and another structure for H beside Pt or Ag. Harder PAW files at 950 eV changed 115 defects' modes by 0.5% on average and 7% at most. Moving every atom changed three defects' by at most 0.2%. A mode near a band's edge can count as local in one cell and not in another, and one can be missed if it's weakly localised, above all in a gap, or if it lies mostly on a displaced neighbour. Under 1,000 cm⁻¹ HSE06's values, which come from its forces, are now and then rough. ", "definitions": "A local mode here lies outside the perfect crystal's phonon bands (over 1% above their top, or in a gap and 2.5% clear of them), and has at least 30% of its kinetic energy on the light atoms and their neighbours. The defect's other atoms may have modes of their own, which are given apart, and only where they were calculated and lie over 2% above the bands. The point group is that of the atoms within about 3 Å of the defect, to 0.05 Å. Modes that it makes degenerate are given as one, at their mean, since the cell's shape and its k-points can split them, and can lower the point group too. Wavenumbers are harmonic unless they're called anharmonic, and are for each element's commonest isotope. Whether a mode shows in infrared absorption or Raman scattering isn't calculated. A light atom's force constants and own wavenumbers are with every other atom held, along its three principal axes, and aren't lines of a spectrum. Its quartiles are those of the wavenumbers among which its kinetic energy along that axis is shared once all atoms move. Inside the host's bands these are rough, since they rest mostly on the perfect crystal's force constants, and are no sharp lines. A small v is a vacancy.", "structure_in_r²SCAN": {"shape": "One P lies between the sites, with 1 P at 2.17 Å and 3 Cd at 2.60 to 2.67 Å. One P lies between the sites, with 1 P at 2.17 Å and 3 Cd at 2.60 to 2.67 Å. A 4-fold site of Te is empty, 1.37 Å from the P and 3.45 Å from the P. A 4-fold site of Te is empty, 3.45 Å from the P and 1.37 Å from the P. The two empty sites are 4.64 Å apart. Those two atoms are 2.17 Å apart.", "point_group": "C2v", "atoms_Å": {"P#1": "0.000 0.000 0.000", "P#2": "1.533 0.001 -1.532", "Cd#3": "0.871 -1.022 2.228", "Cd#4": "3.761 -1.022 -0.663", "Cd#5": "-2.228 -1.022 -0.871", "Cd#6": "0.663 -1.022 -3.761", "Cd#7": "0.769 2.442 -0.768", "Cd#8": "-2.881 2.562 2.881", "Cd#9": "4.414 2.561 -4.415"}, "largest_force_left_eV/Å": 0.008}, "electrons_in_r²SCAN": {"net_spin_μB": 1, "moments_in_the_atoms'_spheres_μB": {"P#1": 0.18, "P#2": 0.18}, "least_gap_within_one_spin_at_the_k_point_eV": 0.74, "energies_of_other_net_spins_above_it_unrelaxed_with_64_sites_and_one_k_point_eV": {"3 μB": 1.99}}, "top_of_the_host's_phonon_bands_in_r²SCAN": "158 cm⁻¹, from the force constants of a perfect cell of 216 sites. Those lack the long-range field of the longest longitudinal optical waves, which may lie higher, or in a gap. Without that field a gap among the optical bands can also close, and a mode in it then isn't listed.", "local_modes": [{"r²SCAN_wavenumber_cm⁻¹": 467, "degeneracy": 1, "lies": "195% above the host's phonon bands", "motion": "It's shared by P#1 and P#2.", "shares_of_its_kinetic_energy": {"P#1": 0.5, "P#2": 0.5}, "moves_for_a_longest_of_1": {"P#1": "-0.70 -0.10 0.70", "P#2": "0.70 -0.10 -0.70"}, "changes_of_bonds_with_those_moves": {"P#1–P#2": 1.99, "P#2–Cd#4": -0.42, "P#2–Cd#6": -0.42, "P#2–Cd#7": 0.53, "P#1–Cd#3": -0.42, "P#1–Cd#5": -0.42, "P#1–Cd#7": 0.53}, "direction_of_P#2's_move": "6° from a ⟨110⟩ direction", "by_method_with_64_sites_and_one_k_point_cm⁻¹": {"r²SCAN": 465, "HSE06": 484, "PBEsol": 453, "RPBE": 451}, "methods'_range_as_%_of_their_mean": 7.2}, {"r²SCAN_wavenumber_cm⁻¹": 306, "degeneracy": 1, "lies": "94% above the host's phonon bands", "motion": "It's shared by P#1 and P#2.", "shares_of_its_kinetic_energy": {"P#1": 0.47, "P#2": 0.47}, "moves_for_a_longest_of_1": {"P#1": "-0.71 0.00 -0.71", "P#2": "0.71 0.00 0.71", "Cd#3": "0.05 -0.04 0.08", "Cd#4": "-0.08 0.04 -0.05", "Cd#5": "0.08 0.04 0.05", "Cd#6": "-0.05 -0.04 -0.08"}, "changes_of_bonds_with_those_moves": {"P#2–Cd#4": -0.94, "P#2–Cd#6": 0.94, "P#1–Cd#3": 0.94, "P#1–Cd#5": -0.94}, "direction_of_P#1's_move": "0° from a ⟨110⟩ direction", "by_method_with_64_sites_and_one_k_point_cm⁻¹": {"r²SCAN": 307, "HSE06": 310, "PBEsol": 299, "RPBE": 306}, "methods'_range_as_%_of_their_mean": 3.8}, {"r²SCAN_wavenumber_cm⁻¹": 250, "degeneracy": 1, "lies": "58% above the host's phonon bands", "motion": "It's shared by P#1 and P#2.", "shares_of_its_kinetic_energy": {"P#2": 0.44, "P#1": 0.43, "Cd#3": 0.03, "Cd#4": 0.03, "Cd#5": 0.03, "Cd#6": 0.03}, "moves_for_a_longest_of_1": {"P#1": "-0.71 0.01 -0.71", "P#2": "-0.71 0.01 -0.71", "Cd#3": "0.04 -0.04 0.12", "Cd#4": "0.12 -0.04 0.04", "Cd#5": "0.12 0.04 0.04", "Cd#6": "0.04 0.04 0.12"}, "changes_of_bonds_with_those_moves": {"P#2–Cd#4": 0.98, "P#2–Cd#6": -0.97, "P#1–Cd#3": 0.98, "P#1–Cd#5": -0.97}, "direction_of_P#2's_move": "0° from a ⟨110⟩ direction", "by_method_with_64_sites_and_one_k_point_cm⁻¹": {"r²SCAN": 250, "HSE06": 252, "PBEsol": 245, "RPBE": 253}, "methods'_range_as_%_of_their_mean": 3.4}, {"r²SCAN_wavenumber_cm⁻¹": 227, "degeneracy": 1, "lies": "44% above the host's phonon bands", "motion": "It's shared by P#1 and P#2.", "shares_of_its_kinetic_energy": {"P#2": 0.41, "P#1": 0.39, "Cd#7": 0.14}, "moves_for_a_longest_of_1": {"P#1": "0.09 -0.96 -0.10", "P#2": "-0.09 -0.99 0.08", "Cd#3": "-0.01 0.03 -0.06", "Cd#4": "-0.06 0.03 -0.01", "Cd#5": "0.06 0.03 0.01", "Cd#6": "0.02 0.03 0.06", "Cd#7": "0.00 0.30 0.00"}, "changes_of_bonds_with_those_moves": {"P#1–P#2": -0.26, "P#2–Cd#4": -0.41, "P#2–Cd#6": -0.42, "P#2–Cd#7": 1.13, "P#1–Cd#3": -0.39, "P#1–Cd#5": -0.4, "P#1–Cd#7": 1.09}, "direction_of_P#2's_move": "7° from a ⟨100⟩ direction"}, {"r²SCAN_wavenumber_cm⁻¹": 199, "degeneracy": 1, "lies": "26% above the host's phonon bands", "motion": "It's shared by P#1 and P#2.", "shares_of_its_kinetic_energy": {"P#1": 0.42, "P#2": 0.4, "Cd#3": 0.04, "Cd#5": 0.04, "Cd#4": 0.04, "Cd#6": 0.04}, "moves_for_a_longest_of_1": {"P#1": "-0.32 -0.89 0.32", "P#2": "-0.32 0.86 0.33", "Cd#3": "-0.03 0.04 -0.15", "Cd#4": "0.15 -0.04 0.03", "Cd#5": "0.15 0.04 0.03", "Cd#6": "-0.03 -0.04 -0.15"}, "changes_of_bonds_with_those_moves": {"P#2–Cd#4": 0.66, "P#2–Cd#6": 0.66, "P#2–Cd#7": -0.96, "P#1–Cd#3": -0.68, "P#1–Cd#5": -0.68, "P#1–Cd#7": 0.99}, "direction_of_P#1's_move": "27° from a ⟨100⟩ direction"}], "light_atoms_in_r²SCAN": [{"atom": "P#2", "neighbours_Å": {"P#1": 2.167, "Cd#4": 2.602, "Cd#6": 2.602, "Cd#7": 2.669}, "principal_axes": [{"axis": "-0.70 0.15 0.70", "force_constant_eV/Å²": 13.6, "own_wavenumber_cm⁻¹": 345, "quartiles_cm⁻¹": [130, 200, 470]}, {"axis": "0.71 0.00 0.71", "force_constant_eV/Å²": 8.16, "own_wavenumber_cm⁻¹": 268, "quartiles_cm⁻¹": [250, 250, 310]}, {"axis": "-0.11 -0.99 0.10", "force_constant_eV/Å²": 4.15, "own_wavenumber_cm⁻¹": 191, "quartiles_cm⁻¹": [130, 200, 230]}]}, {"atom": "P#1", "neighbours_Å": {"P#2": 2.167, "Cd#3": 2.601, "Cd#5": 2.602, "Cd#7": 2.673}, "principal_axes": [{"axis": "-0.70 -0.15 0.70", "force_constant_eV/Å²": 13.6, "own_wavenumber_cm⁻¹": 345, "quartiles_cm⁻¹": [130, 200, 470]}, {"axis": "-0.71 0.00 -0.71", "force_constant_eV/Å²": 8.17, "own_wavenumber_cm⁻¹": 268, "quartiles_cm⁻¹": [250, 250, 310]}, {"axis": "-0.10 0.99 0.10", "force_constant_eV/Å²": 4.11, "own_wavenumber_cm⁻¹": 190, "quartiles_cm⁻¹": [130, 200, 230]}]}], "bonds_by_method_with_64_sites_and_one_k_point_Å": {"P#1–P#2": {"r²SCAN": 2.169, "HSE06": 2.161, "PBEsol": 2.182, "RPBE": 2.186}}, "host_crystal": {"primitive_cell_Å": ["3.2787 -3.2787 0.0000", "-3.2787 0.0000 -3.2787", "3.2787 3.2787 0.0000"], "supercell_matrices": {"64 sites": [[-2, -4, -2], [-2, 0, 2], [-2, 0, -2]]}}, "run_times": ["r²SCAN relaxation, force constants and local modes, in VASP, in the small cell, on a 2×2×2 k-mesh (64 atoms): 9,664 s on 32 vCPUs (Intel Xeon).", "r²SCAN relaxation and displacements, in VASP, in the small cell (64 atoms): 1,636 s on 32 vCPUs (AMD EPYC).", "HSE06 relaxation and displacements, in VASP, in the small cell (64 atoms): 6,992 s on 32 vCPUs (AMD EPYC).", "PBEsol relaxation and displacements, in VASP, in the small cell (64 atoms): 597 s on 32 vCPUs (Intel Xeon).", "RPBE relaxation and displacements, in VASP, in the small cell (64 atoms): 1,069 s on 32 vCPUs (AMD EPYC).", "r²SCAN single point at another spin, in VASP, in the small cell (64 atoms): 240 s on 32 vCPUs (Intel Xeon)."]}